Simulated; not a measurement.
{"material": "Fm-3m SrO(100) on Ia-3 Mg₃P₂(100)", "family": "junctions of semiconductors and insulators", "design": {"substrate": "Mg3P2", "film": "SrO", "fit": 1}, "method": "One abrupt interface between two stoichiometric slabs in vacuum, at 0 K, with the film strained to the substrate. Indices are on the axes of each space group's standard setting. Each crystal was relaxed beforehand in r²SCAN+rVV10 in VASP. The learned potential PET-MAD ranked its faces and endings, and with D3 chose the arrangement, and but for magnetic metals and some other magnets set the film's thinning and inner displacements and each slab's far face, which DFT holds as they are. r²SCAN+rVV10 in our DFT code (PAW, 480 eV, dipole correction) relaxed up to 6 Å on each side of the interface, and the same atoms of each slab alone, for up to three pairs of endings. The values are those of the pair with the highest work of separation less the cost of its two cuts, which is the potential's less what the bare slabs gain in DFT. Band edges are those of the unstrained bulk crystals in HSE06, plus any spin–orbit shift from r²SCAN in VASP, lined up by the atoms' potentials in each slab's middle, and followed to the interface along any field there.", "check_against_measurements": {"summary": "The valence offsets were compared with published measurements on 103 pairs, whatever face was measured, and the conduction offsets on 40, many of them derived from measured gaps. They were 0.91 and 0.93 eV off (root mean square). Half of the valence offsets were within 0.38 eV, but 19 missed by over 1 eV, and the worst by 3.9 eV. Sorted afterwards, those with a face that is said to be made neutral by a partly filled plane, or with a warning of a field, did no better than predicting no change, and those with a gap of over 6 eV were about 1.2 eV off. The work and the dipole are unchecked. About a fifth of the library was added after this comparison: most of its magnets, ordered alloys and semimetals, every crystal of over 24 atoms, and those with Pr, Nd or a noble gas.", "properties": {"valence offset": {"bar": "missed, with a mean error in a change of 0.92 eV, against a bar of 0.35 and 1.76 for predicting no change", "least_change_taken_as_resolved": "0.95 eV"}, "conduction offset": {"bar": "missed, with a mean error in a change of 0.70 eV, against a bar of 0.35 and 1.42 for predicting no change", "least_change_taken_as_resolved": "0.95 eV"}}}, "known_limit": "Our DFT code often warns that a k-mesh, which is shifted off Γ, lacks the crystal's symmetry. For 107 bulk crystals with that warning, the HSE06 gaps were within 0.1 eV of VASP's. Its effect on the slabs is untested.", "warnings": ["Only those faces of Mg₃P₂ that have small cells were tried, so it may have one of lower energy.", "Nothing tests how far the two crystals would react in time, or whether this interface could be grown. Other faces, endings or oxygen contents can give very different values."], "caution": "Some of these results are doubtful; see the notes after them.", "substrate": {"formula": "Mg3P2", "space_group": "Ia-3", "lattice_lengths_A": [11.969, 11.969, 11.969], "face": "(100)", "cells_in_the_ending": 1, "outer_planes_before_relaxing": "Mg₂, P₄ at 1.6 Å, Mg₆ at 2.8 Å (the cut goes through a plane of Mg₈, and leaves it partly filled, with Mg₂)", "on_the_relaxed_bare_face": "each element's outermost atom lies at a depth of 0.0 Å for Mg and 1.0 Å for P", "hse06_gap_eV": 2.23, "r2scan_rvv10_gap_without_spin_orbit_coupling_eV": 1.91, "spin_orbit_coupling_included": false, "bare_ionisation_energy_eV": 4.45, "bare_electron_affinity_eV": 2.22}, "film": {"formula": "SrO", "space_group": "Fm-3m", "lattice_lengths_A": [5.149, 5.149, 5.149], "face": "(100)", "cells_in_the_ending": 1, "outer_planes_before_relaxing": "SrO, SrO at 2.6 Å", "on_the_relaxed_bare_face": "each element's outermost atom lies at a depth of 0.0 Å for Sr and 0.0 Å for O", "note": "The lattice lengths are the unstrained crystal's, and the bare levels the strained film's.", "hse06_gap_eV": 4.77, "r2scan_rvv10_gap_without_spin_orbit_coupling_eV": 3.75, "spin_orbit_coupling_included": true, "bare_ionisation_energy_eV": 5.14, "bare_electron_affinity_eV": 0.37}, "fit": "10 cells of SrO(100) on 1 of Mg₃P₂(100), with [021] along [001], in 143.2 Å² and 300 atoms; the film is strained by +4.0% and +4.0% in the plane and −1.8% along its normal", "values": {"valence_offset_eV": -1.41, "conduction_offset_eV": 1.13, "work_of_separation_J_per_m2": 0.81, "shortest_distance_across_A": 1.87, "interface_dipole_eV": -0.71, "alignment": "straddling (type I), with the lower conduction edge in Mg₃P₂ and the higher valence edge in Mg₃P₂"}, "standard_errors": {}, "definitions": {"valence_offset_eV": "The film's valence edge less the substrate's.", "conduction_offset_eV": "The film's conduction edge less the substrate's.", "work_of_separation_J_per_m2": "The energy to part the interface into two relaxed slabs, with the film still strained.", "shortest_distance_across_A": "The shortest distance between an atom of the substrate and one of the film.", "interface_dipole_eV": "How far joining raises the film's levels against the substrate's, from where a common vacuum level puts them."}, "search": ["the learned potential PET-MAD, with D3's dispersion, relaxed 32 placings of 2 pairs of endings, and has a work of separation of 0.86 J/m² for this one", "Mg₃P₂ ends, before relaxing and in one cell of its face, in Mg₂, P₄ at 1.6 Å, Mg₆ at 2.8 Å (the cut goes through a plane of Mg₈, and leaves it partly filled, with Mg₂)", "SrO ends, before relaxing and in one cell of its face, in SrO, SrO at 2.6 Å"], "other_endings": ["in the same DFT with Mg₃P₂ ending in Mg, P₄ at 1.6 Å, Mg₇ at 2.8 Å (the cut goes through a plane of Mg₈, and leaves it partly filled, with Mg), which ranks 0.23 J/m² behind: valence offset +0.38 eV, conduction offset +2.93 eV, dipole −0.20 eV and work of separation 0.57 J/m², with a bare ionisation energy of 5.73 eV for Mg₃P₂ and O–Mg nearest across (its joined cell's furthest atom, of Mg, moved 2.09 Å; less sure, for a rearranged joined cell and a rearranged bare slab)"], "bonding": "shortest distance across 1.87 Å (O–Mg, the film's atom first); contacts within 1.17 times their covalent radii and 0.7 Å of both atoms' shortest: O–Mg 1.4 per nm² at 1.87 Å, Sr–P 2.1 per nm² at 3.08–3.48 Å", "structure": {"cell_A": [[11.968, 0.0, 0.0], [0.0, 11.968, 0.0], [0.0, 0.0, 57.6]], "symbols": "Mg Mg P P P P Mg Mg Mg Mg Mg Mg Mg Mg Mg Mg P P P P P P P P Mg Mg Mg Mg Mg Mg Mg Mg Mg Mg Mg Mg P P P P P P P P Mg Mg Mg Mg Mg Mg Mg Mg Mg Mg Mg Mg P P P P P P P P Mg Mg Mg Mg Mg Mg Mg Mg Mg Mg Mg Mg P P P P P P P P Mg Mg Mg Mg Mg Mg Mg Mg Mg Mg Mg Mg P P P P P P P P Mg Mg Mg Mg Mg Mg Mg Mg Mg Mg Mg Mg P P P P P P P P Mg Mg Mg Mg Mg Mg Mg Mg Mg Mg Mg Mg P P P P P P P P Mg Mg Mg Mg Mg Mg Mg Mg Mg Mg P P P P Mg Mg Sr O Sr O Sr O Sr O Sr O Sr O Sr O Sr O Sr O Sr O Sr O Sr O Sr O Sr O Sr O Sr O Sr O Sr O Sr O Sr O Sr O Sr O Sr O Sr O Sr O Sr O Sr O Sr O Sr O Sr O Sr O Sr O Sr O Sr O Sr O Sr O Sr O Sr O Sr O Sr O Sr O Sr O Sr O Sr O Sr O Sr O Sr O Sr O Sr O Sr O Sr O Sr O Sr O Sr O Sr O Sr O Sr O Sr O Sr O Sr O Sr O Sr O Sr O Sr O Sr O Sr O Sr O Sr O Sr O Sr O", "substrate_atoms": 160, "positions_from_the_learned_potential_A": [[1.48, 1.61, 7.21], [4.47, 10.34, 7.2], [5.63, 8.65, 8.23], [0.35, 3.33, 8.22], [2.98, 11.97, 8.08], [8.98, 5.99, 8.59], [1.71, 10.61, 9.83], [10.39, 4.22, 9.48], [7.56, 7.77, 9.47], [4.26, 1.36, 9.83], [1.7, 4.6, 9.82], [4.29, 7.37, 9.83], [7.66, 4.77, 10.29], [0.85, 1.82, 10.27], [10.3, 7.21, 10.3], [5.12, 10.15, 10.27], [8.88, 8.99, 11.28], [9.08, 2.99, 11.28], [2.98, 2.98, 11.26], [3.0, 8.99, 11.26], [5.91, 0.28, 11.27], [0.08, 5.74, 11.3], [0.07, 11.7, 11.27], [5.91, 6.23, 11.31], [10.56, 1.4, 12.55], [4.61, 4.52, 12.55], [7.39, 10.57, 12.54], [1.37, 7.45, 12.55], [4.26, 1.33, 12.89], [1.72, 10.64, 12.89], [7.73, 7.38, 12.82], [10.22, 4.59, 12.82], [4.56, 7.7, 12.98], [7.44, 1.78, 12.75], [10.51, 10.19, 12.75], [1.43, 4.27, 12.98], [2.99, 5.98, 14.0], [8.98, 0.0, 14.0], [11.69, 2.99, 14.28], [0.28, 8.98, 14.28], [6.27, 8.98, 14.28], [5.7, 2.99, 14.28], [8.98, 5.98, 14.56], [2.99, 0.0, 14.56], [7.42, 4.23, 15.64], [4.55, 10.22, 15.64], [1.44, 1.75, 15.64], [10.53, 7.73, 15.64], [7.73, 10.61, 15.72], [10.22, 1.36, 15.72], [4.23, 4.62, 15.72], [1.75, 7.34, 15.72], [1.36, 10.53, 16.03], [7.34, 7.42, 16.03], [4.62, 1.44, 16.03], [10.61, 4.55, 16.03], [2.99, 2.99, 17.27], [2.99, 8.98, 17.27], [8.98, 8.98, 17.27], [8.98, 2.99, 17.27], [0.0, 6.27, 17.27], [5.98, 11.69, 17.27], [5.98, 5.7, 17.27], [0.0, 0.28, 17.27], [4.62, 7.42, 18.51], [10.61, 10.53, 18.51], [1.36, 4.55, 18.51], [7.34, 1.44, 18.51], [10.22, 7.34, 18.82], [7.73, 4.62, 18.82], [1.75, 1.36, 18.82], [4.23, 10.61, 18.82], [10.53, 1.75, 18.9], [1.44, 7.73, 18.9], [4.55, 4.23, 18.9], [7.42, 10.22, 18.9], [8.98, 0.0, 19.98], [2.99, 5.98, 19.98], [5.7, 8.98, 20.26], [6.27, 2.99, 20.26], [0.28, 2.99, 20.26], [11.69, 8.98, 20.26], [2.99, 0.0, 20.54], [8.98, 5.98, 20.54], [1.44, 10.22, 21.62], [10.53, 4.23, 21.62], [7.42, 7.73, 21.62], [4.55, 1.75, 21.62], [1.75, 4.62, 21.7], [4.23, 7.34, 21.7], [10.22, 10.61, 21.7], [7.73, 1.36, 21.7], [7.34, 4.55, 22.01], [1.36, 1.44, 22.01], [10.61, 7.42, 22.01], [4.62, 10.53, 22.01], [8.98, 8.98, 23.25], [8.98, 2.99, 23.25], [2.99, 2.99, 23.25], [2.99, 8.98, 23.25], [5.98, 0.28, 23.25], [0.0, 5.7, 23.25], [0.0, 11.69, 23.25], [5.98, 6.27, 23.25], [10.61, 1.44, 24.5], [4.62, 4.55, 24.5], [7.34, 10.53, 24.5], [1.36, 7.42, 24.5], [4.23, 1.36, 24.81], [1.75, 10.61, 24.81], [7.73, 7.34, 24.81], [10.22, 4.62, 24.81], [4.55, 7.73, 24.89], [7.42, 1.75, 24.89], [10.53, 10.22, 24.89], [1.44, 4.23, 24.89], [2.99, 5.98, 25.96], [8.98, 0.0, 25.96], [11.69, 2.99, 26.25], [0.28, 8.98, 26.25], [6.27, 8.98, 26.25], [5.7, 2.99, 26.25], [8.98, 5.98, 26.53], [2.99, 0.0, 26.53], [7.41, 4.26, 27.55], [4.52, 10.19, 27.76], [1.47, 1.78, 27.76], [10.54, 7.71, 27.55], [7.7, 10.64, 27.61], [10.25, 1.33, 27.61], [4.23, 4.59, 27.7], [1.75, 7.37, 27.7], [1.4, 10.54, 28.01], [7.33, 7.44, 27.96], [4.59, 1.43, 28.01], [10.62, 4.53, 27.96], [3.07, 3.01, 29.28], [2.92, 8.95, 29.27], [8.96, 8.95, 29.23], [9.0, 3.02, 29.24], [11.93, 6.23, 29.25], [6.02, 11.68, 29.2], [6.02, 5.74, 29.24], [11.94, 0.28, 29.18], [4.29, 7.18, 30.27], [10.8, 10.43, 30.41], [1.7, 4.79, 30.28], [7.16, 1.53, 30.42], [10.33, 7.45, 30.68], [7.6, 4.51, 30.69], [10.46, 1.54, 30.59], [1.51, 7.82, 31.07], [4.47, 4.15, 31.08], [7.52, 10.43, 30.61], [8.98, 0.02, 31.98], [2.99, 5.99, 32.1], [6.41, 3.1, 32.27], [11.54, 8.84, 32.26], [9.92, 10.22, 33.37], [8.2, 1.9, 33.35], [3.72, 10.27, 50.4], [2.53, 7.87, 50.35], [2.53, 7.88, 47.91], [3.72, 10.27, 47.92], [3.73, 10.27, 45.38], [2.53, 7.88, 45.38], [2.53, 7.88, 42.85], [3.73, 10.27, 42.85], [3.73, 10.27, 40.32], [2.53, 7.88, 40.32], [2.55, 7.84, 37.81], [3.72, 10.27, 37.79], [3.68, 10.29, 35.3], [2.57, 7.91, 35.41], [4.92, 6.68, 50.4], [3.72, 4.28, 50.35], [3.73, 4.29, 47.91], [4.92, 6.68, 47.92], [4.92, 6.68, 45.38], [3.73, 4.29, 45.38], [3.73, 4.29, 42.85], [4.92, 6.68, 42.85], [4.92, 6.68, 40.32], [3.73, 4.29, 40.32], [3.68, 4.33, 37.81], [4.91, 6.69, 37.78], [4.79, 6.72, 35.11], [3.69, 4.27, 35.43], [6.12, 3.09, 50.4], [4.92, 0.69, 50.35], [4.93, 0.7, 47.91], [6.11, 3.09, 47.92], [6.12, 3.09, 45.38], [4.92, 0.7, 45.38], [4.92, 0.7, 42.85], [6.12, 3.09, 42.85], [6.12, 3.09, 40.32], [4.92, 0.7, 40.32], [4.91, 0.73, 37.8], [6.14, 3.09, 37.79], [5.94, 3.28, 35.28], [4.9, 0.63, 35.38], [0.13, 9.07, 50.4], [10.9, 6.67, 50.35], [10.91, 6.68, 47.91], [0.13, 9.07, 47.92], [0.14, 9.07, 45.38], [10.91, 6.68, 45.38], [10.91, 6.68, 42.85], [0.14, 9.07, 42.85], [0.14, 9.07, 40.32], [10.91, 6.68, 40.32], [10.94, 6.69, 37.8], [0.11, 9.07, 37.78], [0.31, 8.88, 35.26], [10.91, 6.61, 35.41], [1.33, 5.48, 50.4], [0.13, 3.08, 50.35], [0.14, 3.09, 47.91], [1.33, 5.48, 47.92], [1.33, 5.48, 45.38], [0.14, 3.09, 45.38], [0.14, 3.09, 42.85], [1.33, 5.48, 42.85], [1.33, 5.48, 40.32], [0.14, 3.09, 40.32], [0.17, 3.13, 37.78], [1.34, 5.48, 37.79], [1.41, 5.43, 35.1], [0.16, 3.06, 35.33], [2.53, 1.89, 50.4], [1.33, 11.46, 50.35], [1.33, 11.47, 47.91], [2.52, 1.89, 47.92], [2.53, 1.89, 45.38], [1.33, 11.47, 45.38], [1.33, 11.47, 42.85], [2.53, 1.89, 42.85], [2.53, 1.89, 40.32], [1.33, 11.47, 40.32], [1.34, 11.45, 37.79], [2.53, 1.9, 37.78], [2.59, 1.9, 35.26], [1.35, 11.53, 35.37], [8.51, 7.88, 50.4], [7.31, 5.47, 50.35], [7.32, 5.49, 47.91], [8.51, 7.88, 47.92], [8.51, 7.88, 45.38], [7.32, 5.48, 45.38], [7.32, 5.48, 42.85], [8.51, 7.88, 42.85], [8.51, 7.88, 40.32], [7.32, 5.48, 40.32], [7.27, 5.47, 37.8], [8.5, 7.9, 37.77], [8.44, 7.75, 35.32], [7.34, 5.53, 35.4], [9.71, 4.29, 50.4], [8.51, 1.88, 50.35], [8.52, 1.9, 47.91], [9.7, 4.28, 47.92], [9.71, 4.29, 45.38], [8.51, 1.89, 45.38], [8.51, 1.89, 42.85], [9.71, 4.29, 42.85], [9.71, 4.29, 40.32], [8.51, 1.89, 40.32], [8.51, 1.9, 37.74], [9.71, 4.26, 37.77], [9.76, 4.41, 35.32], [8.6, 1.97, 35.18], [10.9, 0.7, 50.4], [9.71, 10.26, 50.35], [9.71, 10.27, 47.91], [10.9, 0.69, 47.92], [10.91, 0.7, 45.38], [9.71, 10.27, 45.38], [9.71, 10.27, 42.85], [10.91, 0.7, 42.85], [10.91, 0.7, 40.32], [9.71, 10.27, 40.32], [9.71, 10.26, 37.74], [10.88, 0.69, 37.73], [11.11, 0.81, 35.3], [9.6, 10.21, 35.22], [7.31, 11.47, 50.4], [6.12, 9.06, 50.35], [6.12, 9.08, 47.91], [7.31, 11.47, 47.92], [7.32, 11.47, 45.38], [6.12, 9.07, 45.38], [6.12, 9.07, 42.85], [7.32, 11.47, 42.85], [7.32, 11.47, 40.32], [6.12, 9.07, 40.32], [6.08, 9.03, 37.79], [7.34, 11.48, 37.74], [7.11, 11.35, 35.3], [6.1, 9.08, 35.33]], "relaxed_positions_A": [[1.48, 1.61, 7.21], [4.47, 10.34, 7.2], [5.63, 8.65, 8.23], [0.35, 3.33, 8.22], [2.98, 11.97, 8.08], [8.98, 5.99, 8.59], [1.71, 10.61, 9.83], [10.39, 4.22, 9.48], [7.56, 7.77, 9.47], [4.26, 1.36, 9.83], [1.7, 4.6, 9.82], [4.29, 7.37, 9.83], [7.66, 4.77, 10.29], [0.85, 1.82, 10.27], [10.3, 7.21, 10.3], [5.12, 10.15, 10.27], [8.88, 8.99, 11.28], [9.08, 2.99, 11.28], [2.98, 2.98, 11.26], [3.0, 8.99, 11.26], [5.91, 0.28, 11.27], [0.08, 5.74, 11.3], [0.07, 11.7, 11.27], [5.91, 6.23, 11.31], [10.56, 1.4, 12.55], [4.61, 4.52, 12.55], [7.39, 10.57, 12.54], [1.37, 7.45, 12.55], [4.26, 1.33, 12.89], [1.72, 10.64, 12.89], [7.73, 7.38, 12.82], [10.22, 4.59, 12.82], [4.56, 7.7, 12.98], [7.44, 1.78, 12.75], [10.51, 10.19, 12.75], [1.43, 4.27, 12.98], [2.99, 5.98, 14.0], [8.98, 0.0, 14.0], [11.69, 2.99, 14.28], [0.28, 8.98, 14.28], [6.27, 8.98, 14.28], [5.7, 2.99, 14.28], [8.98, 5.98, 14.56], [2.99, 0.0, 14.56], [7.42, 4.23, 15.64], [4.55, 10.22, 15.64], [1.44, 1.75, 15.64], [10.53, 7.73, 15.64], [7.73, 10.61, 15.72], [10.22, 1.36, 15.72], [4.23, 4.62, 15.72], [1.75, 7.34, 15.72], [1.36, 10.53, 16.03], [7.34, 7.42, 16.03], [4.62, 1.44, 16.03], [10.61, 4.55, 16.03], [2.99, 2.99, 17.27], [2.99, 8.98, 17.27], [8.98, 8.98, 17.27], [8.98, 2.99, 17.27], [0.0, 6.27, 17.27], [5.98, 11.69, 17.27], [5.98, 5.7, 17.27], [0.0, 0.28, 17.27], [4.62, 7.42, 18.51], [10.61, 10.53, 18.51], [1.36, 4.55, 18.51], [7.34, 1.44, 18.51], [10.22, 7.34, 18.82], [7.73, 4.62, 18.82], [1.75, 1.36, 18.82], [4.23, 10.61, 18.82], [10.53, 1.75, 18.9], [1.44, 7.73, 18.9], [4.55, 4.23, 18.9], [7.42, 10.22, 18.9], [8.98, 0.0, 19.98], [2.99, 5.98, 19.98], [5.7, 8.98, 20.26], [6.27, 2.99, 20.26], [0.28, 2.99, 20.26], [11.69, 8.98, 20.26], [2.99, 0.0, 20.54], [8.98, 5.98, 20.54], [1.44, 10.22, 21.62], [10.53, 4.23, 21.62], [7.42, 7.73, 21.62], [4.55, 1.75, 21.62], [1.75, 4.62, 21.7], [4.23, 7.34, 21.7], [10.22, 10.61, 21.7], [7.73, 1.36, 21.7], [7.34, 4.55, 22.01], [1.36, 1.44, 22.01], [10.61, 7.42, 22.01], [4.62, 10.53, 22.01], [8.98, 8.98, 23.25], [8.98, 2.99, 23.25], [2.99, 2.99, 23.25], [2.99, 8.98, 23.25], [5.98, 0.28, 23.25], [0.0, 5.7, 23.25], [0.0, 11.69, 23.25], [5.98, 6.27, 23.25], [10.61, 1.44, 24.5], [4.62, 4.55, 24.5], [7.34, 10.53, 24.5], [1.36, 7.42, 24.5], [4.23, 1.36, 24.81], [1.75, 10.61, 24.81], [7.73, 7.34, 24.81], [10.22, 4.62, 24.81], [4.55, 7.73, 24.89], [7.42, 1.75, 24.89], [10.53, 10.22, 24.89], [1.44, 4.23, 24.89], [2.99, 5.98, 25.96], [8.98, 0.0, 25.96], [11.69, 2.99, 26.25], [0.28, 8.98, 26.25], [6.27, 8.98, 26.25], [5.7, 2.99, 26.25], [8.98, 5.98, 26.53], [2.99, 0.0, 26.53], [7.41, 4.26, 27.56], [4.52, 10.19, 27.75], [1.47, 1.78, 27.75], [10.54, 7.71, 27.56], [7.7, 10.64, 27.62], [10.25, 1.33, 27.62], [4.22, 4.6, 27.71], [1.76, 7.37, 27.71], [1.4, 10.54, 28.02], [7.33, 7.44, 27.96], [4.59, 1.43, 28.02], [10.62, 4.53, 27.96], [3.06, 3.01, 29.3], [2.93, 8.96, 29.29], [8.96, 8.96, 29.24], [9.0, 3.02, 29.24], [11.93, 6.22, 29.25], [6.02, 11.68, 29.21], [6.02, 5.74, 29.25], [11.94, 0.28, 29.2], [4.28, 7.18, 30.29], [10.78, 10.45, 30.43], [1.71, 4.79, 30.29], [7.18, 1.51, 30.44], [10.36, 7.47, 30.7], [7.59, 4.5, 30.7], [10.45, 1.54, 30.59], [1.49, 7.8, 31.07], [4.49, 4.17, 31.09], [7.52, 10.44, 30.62], [8.98, 0.02, 31.98], [2.99, 5.98, 32.1], [6.4, 3.08, 32.27], [11.56, 8.88, 32.27], [9.92, 10.22, 33.4], [8.19, 1.9, 33.38], [3.72, 10.27, 50.41], [2.52, 7.87, 50.36], [2.53, 7.88, 47.92], [3.71, 10.27, 47.93], [3.72, 10.27, 45.39], [2.52, 7.88, 45.39], [2.52, 7.88, 42.86], [3.72, 10.27, 42.86], [3.72, 10.27, 40.33], [2.52, 7.88, 40.33], [2.55, 7.84, 37.83], [3.72, 10.27, 37.79], [3.66, 10.29, 35.3], [2.56, 7.91, 35.44], [4.92, 6.68, 50.41], [3.72, 4.27, 50.36], [3.72, 4.29, 47.92], [4.91, 6.68, 47.93], [4.92, 6.68, 45.39], [3.72, 4.28, 45.39], [3.72, 4.28, 42.86], [4.92, 6.68, 42.86], [4.92, 6.68, 40.33], [3.72, 4.28, 40.33], [3.68, 4.32, 37.84], [4.91, 6.69, 37.78], [4.8, 6.72, 35.16], [3.7, 4.27, 35.44], [6.11, 3.09, 50.41], [4.91, 0.68, 50.36], [4.92, 0.7, 47.92], [6.11, 3.09, 47.93], [6.11, 3.09, 45.39], [4.92, 0.69, 45.39], [4.92, 0.69, 42.86], [6.11, 3.09, 42.86], [6.11, 3.09, 40.33], [4.92, 0.69, 40.33], [4.9, 0.72, 37.82], [6.14, 3.09, 37.8], [5.94, 3.28, 35.31], [4.9, 0.63, 35.41], [0.13, 9.07, 50.41], [10.9, 6.67, 50.36], [10.9, 6.68, 47.92], [0.12, 9.07, 47.93], [0.13, 9.07, 45.39], [10.9, 6.68, 45.39], [10.9, 6.68, 42.86], [0.13, 9.07, 42.86], [0.13, 9.07, 40.33], [10.9, 6.68, 40.33], [10.95, 6.68, 37.83], [0.11, 9.07, 37.79], [0.3, 8.88, 35.3], [10.9, 6.62, 35.43], [1.32, 5.48, 50.41], [0.13, 3.08, 50.36], [0.13, 3.09, 47.92], [1.32, 5.48, 47.93], [1.33, 5.48, 45.39], [0.13, 3.09, 45.39], [0.13, 3.09, 42.86], [1.33, 5.48, 42.86], [1.33, 5.48, 40.33], [0.13, 3.09, 40.33], [0.17, 3.13, 37.81], [1.34, 5.47, 37.79], [1.4, 5.43, 35.15], [0.16, 3.07, 35.34], [2.52, 1.89, 50.41], [1.32, 11.46, 50.36], [1.33, 11.47, 47.92], [2.52, 1.89, 47.93], [2.52, 1.89, 45.39], [1.33, 11.47, 45.39], [1.33, 11.47, 42.86], [2.52, 1.89, 42.86], [2.52, 1.89, 40.33], [1.33, 11.47, 40.33], [1.34, 11.45, 37.82], [2.53, 1.89, 37.78], [2.59, 1.89, 35.28], [1.34, 11.52, 35.4], [8.51, 7.87, 50.41], [7.31, 5.47, 50.36], [7.31, 5.48, 47.92], [8.5, 7.87, 47.93], [8.51, 7.88, 45.39], [7.31, 5.48, 45.39], [7.31, 5.48, 42.86], [8.51, 7.88, 42.86], [8.51, 7.88, 40.33], [7.31, 5.48, 40.33], [7.27, 5.48, 37.83], [8.5, 7.89, 37.78], [8.45, 7.74, 35.36], [7.34, 5.52, 35.42], [9.7, 4.28, 50.41], [8.51, 1.88, 50.36], [8.51, 1.89, 47.92], [9.7, 4.28, 47.93], [9.7, 4.28, 45.39], [8.51, 1.89, 45.39], [8.51, 1.89, 42.86], [9.7, 4.28, 42.86], [9.7, 4.28, 40.33], [8.51, 1.89, 40.33], [8.5, 1.9, 37.77], [9.71, 4.26, 37.78], [9.76, 4.41, 35.36], [8.62, 1.97, 35.2], [10.9, 0.69, 50.41], [9.7, 10.26, 50.36], [9.71, 10.27, 47.92], [10.9, 0.69, 47.93], [10.9, 0.69, 45.39], [9.7, 10.27, 45.39], [9.7, 10.27, 42.86], [10.9, 0.69, 42.86], [10.9, 0.69, 40.33], [9.7, 10.27, 40.33], [9.71, 10.26, 37.77], [10.89, 0.69, 37.75], [11.1, 0.81, 35.33], [9.59, 10.21, 35.24], [7.31, 11.47, 50.41], [6.11, 9.06, 50.36], [6.12, 9.07, 47.92], [7.3, 11.46, 47.93], [7.31, 11.47, 45.39], [6.11, 9.07, 45.39], [6.11, 9.07, 42.86], [7.31, 11.47, 42.86], [7.31, 11.47, 40.33], [6.11, 9.07, 40.33], [6.07, 9.03, 37.81], [7.33, 11.47, 37.75], [7.11, 11.35, 35.33], [6.1, 9.07, 35.34]], "largest_force_eV_per_A": 0.059}, "notes_on_the_results": {"warnings": ["Mg₃P₂'s bare levels, and so the dipole, are those of its partly filled plane, and may be far from a real surface's. So may the line-up, where the crystals hardly bond."]}, "run_times": ["structure search with the learned potential PET-MAD and D3 (300 atoms): 793 s on 16 vCPUs (AMD EPYC).", "r²SCAN+rVV10 potentials and edges of a bulk crystal in our DFT code, 2 runs (2 to 40 atoms): 6 to 16 s each on 16 vCPUs (Intel Xeon).", "HSE06 band edges of a bulk crystal in our DFT code, 2 runs (2 to 40 atoms): 6 to 53 s each on 16 vCPUs (Intel Xeon).", "r²SCAN+rVV10 relaxation of a slab in our DFT code, 5 runs (140 to 300 atoms): 252 to 3,158 s each on 16 vCPUs (Intel Xeon).", "r²SCAN+rVV10 single point of a slab in our DFT code, 5 runs (140 to 300 atoms): 109 to 990 s each on 16 vCPUs (Intel Xeon)."]}